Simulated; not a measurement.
{"material": "Ibam SiSe₂(110) on I-42d AgAlS₂(101)", "family": "junctions of semiconductors and insulators", "design": {"substrate": "AgAlS2", "film": "SiSe2", "fit": 1}, "method": "One abrupt interface between two stoichiometric slabs in vacuum, at 0 K, with the film strained to the substrate. Indices are on the axes of each space group's standard setting. Each crystal was relaxed beforehand in r²SCAN+rVV10 in VASP. The learned potential PET-MAD ranked its faces and endings, and with D3 chose the arrangement, and but for magnetic metals and some other magnets set the film's thinning and inner displacements and each slab's far face, which DFT holds as they are. r²SCAN+rVV10 in our DFT code (PAW, 480 eV, dipole correction) relaxed up to 6 Å on each side of the interface, and the same atoms of each slab alone, for up to three pairs of endings. The values are those of the pair with the highest work of separation less the cost of its two cuts, which is the potential's less what the bare slabs gain in DFT. Band edges are those of the unstrained bulk crystals in HSE06, plus any spin–orbit shift from r²SCAN in VASP, lined up by the atoms' potentials in each slab's middle, and followed to the interface along any field there.", "check_against_measurements": {"summary": "The valence offsets were compared with published measurements on 103 pairs, whatever face was measured, and the conduction offsets on 40, many of them derived from measured gaps. They were 0.91 and 0.93 eV off (root mean square). Half of the valence offsets were within 0.38 eV, but 19 missed by over 1 eV, and the worst by 3.9 eV. Sorted afterwards, those with a face that is said to be made neutral by a partly filled plane, or with a warning of a field, did no better than predicting no change, and those with a gap of over 6 eV were about 1.2 eV off. The work and the dipole are unchecked. About a fifth of the library was added after this comparison: most of its magnets, ordered alloys and semimetals, every crystal of over 24 atoms, and those with Pr, Nd or a noble gas.", "properties": {"valence offset": {"bar": "missed, with a mean error in a change of 0.92 eV, against a bar of 0.35 and 1.76 for predicting no change", "least_change_taken_as_resolved": "0.95 eV"}, "conduction offset": {"bar": "missed, with a mean error in a change of 0.70 eV, against a bar of 0.35 and 1.42 for predicting no change", "least_change_taken_as_resolved": "0.95 eV"}}}, "known_limit": "Our DFT code often warns that a k-mesh, which is shifted off Γ, lacks the crystal's symmetry. For 107 bulk crystals with that warning, the HSE06 gaps were within 0.1 eV of VASP's. Its effect on the slabs is untested.", "warnings": ["Nothing tests how far the two crystals would react in time, or whether this interface could be grown. Other faces, endings or oxygen contents can give very different values."], "substrate": {"formula": "AgAlS2", "space_group": "I-42d", "lattice_lengths_A": [5.707, 5.707, 10.278], "face": "(101)", "cells_in_the_ending": 1, "outer_planes_before_relaxing": "Ag, S at 0.6 Å, Ag at 1.2 Å, S at 2.1 Å", "on_the_relaxed_bare_face": "each element's outermost atom lies at a depth of 0.0 Å for S, 0.4 Å for Ag and 2.0 Å for Al", "hse06_gap_eV": 3.19, "r2scan_rvv10_gap_without_spin_orbit_coupling_eV": 2.51, "spin_orbit_coupling_included": true, "bare_ionisation_energy_eV": 6.63, "bare_electron_affinity_eV": 3.44}, "film": {"formula": "SiSe2", "space_group": "Ibam", "lattice_lengths_A": [6.008, 9.642, 5.851], "face": "(110)", "cells_in_the_ending": 1, "outer_planes_before_relaxing": "Se, Se at 1.3 Å, Si₂ at 1.7 Å, Se at 2.2 Å", "on_the_relaxed_bare_face": "each element's outermost atom lies at a depth of 0.0 Å for Se and 1.7 Å for Si", "note": "The lattice lengths are the unstrained crystal's, and the bare levels the strained film's.", "hse06_gap_eV": 2.66, "r2scan_rvv10_gap_without_spin_orbit_coupling_eV": 2.04, "spin_orbit_coupling_included": true, "bare_ionisation_energy_eV": 6.2, "bare_electron_affinity_eV": 3.54}, "fit": "4 cells of SiSe₂(110) on 4 of AgAlS₂(101), with [1-10] along [010], in 134.2 Å² and 224 atoms; the film is strained by +0.5% and +0.5% in the plane and +0.1% along its normal", "values": {"valence_offset_eV": -0.33, "conduction_offset_eV": -0.87, "work_of_separation_J_per_m2": 0.23, "shortest_distance_across_A": 2.73, "interface_dipole_eV": -0.77, "alignment": "staggered (type II), with the lower conduction edge in SiSe₂ and the higher valence edge in AgAlS₂"}, "standard_errors": {}, "definitions": {"valence_offset_eV": "The film's valence edge less the substrate's.", "conduction_offset_eV": "The film's conduction edge less the substrate's.", "work_of_separation_J_per_m2": "The energy to part the interface into two relaxed slabs, with the film still strained.", "shortest_distance_across_A": "The shortest distance between an atom of the substrate and one of the film.", "interface_dipole_eV": "How far joining raises the film's levels against the substrate's, from where a common vacuum level puts them."}, "search": ["the learned potential PET-MAD, with D3's dispersion, relaxed 64 placings of 2 pairs of endings, and has a work of separation of 0.27 J/m² for this one", "AgAlS₂ ends, before relaxing and in one cell of its face, in Ag, S at 0.6 Å, Ag at 1.2 Å, S at 2.1 Å", "SiSe₂ ends, before relaxing and in one cell of its face, in Se, Se at 1.3 Å, Si₂ at 1.7 Å, Se at 2.2 Å"], "other_endings": ["in the same DFT with AgAlS₂ ending in S, Al at 0.4 Å, S at 1.0 Å, Al at 1.7 Å, which ranks 0.06 J/m² behind: valence offset +0.15 eV, conduction offset −0.39 eV, dipole −0.63 eV and work of separation 0.16 J/m², with a bare ionisation energy of 6.98 eV for AgAlS₂ and Se–Al nearest across (its joined cell's furthest atom, of Se, moved 0.82 Å)"], "bonding": "shortest distance across 2.73 Å (Se–Ag, the film's atom first); contacts within 1.17 times their covalent radii and 0.7 Å of both atoms' shortest: Se–Ag 2.2 per nm² at 2.73–2.80 Å", "structure": {"cell_A": [[-11.415, 0.0, 0.0], [0.0, -11.756, 0.0], [0.0, 0.0, 53.76]], "symbols": "S Al S Al S Ag S Ag S Al S Al S Ag S Ag S Al S Al S Ag S Ag S Al S Al S Ag S Ag S Al S Al S Ag S Ag S Al S Al S Ag S Ag S Al S Al S Ag S Ag S Al S Al S Ag S Ag S Al S Al S Ag S Ag S Al S Al S Ag S Ag S Al S Al S Ag S Ag S Al S Al S Ag S Ag S Al S Al S Ag S Ag S Al S Al S Ag S Ag S Al S Al S Ag S Ag S Al S Al S Ag S Ag Se Se Si Si Se Se Se Se Si Si Se Se Se Se Si Si Se Se Se Se Si Si Se Se Se Se Si Si Se Se Se Se Si Si Se Se Se Se Si Si Se Se Se Se Si Si Se Se Se Se Si Si Se Se Se Se Si Si Se Se Se Se Si Si Se Se Se Se Si Si Se Se Se Se Si Si Se Se Se Se Si Si Se Se Se Se Si Si Se Se Se Se Si Si Se Se", "substrate_atoms": 128, "positions_from_the_learned_potential_A": [[-4.35, -5.53, 7.22], [-5.34, -3.91, 8.24], [-4.48, -1.9, 8.02], [-5.73, -0.21, 8.77], [-7.25, -4.28, 9.29], [-2.99, -2.29, 10.03], [-1.16, -0.62, 10.7], [-5.7, -4.68, 11.28], [-4.28, -2.74, 12.17], [-5.71, -1.05, 12.57], [-7.39, -5.11, 13.2], [-2.85, -3.3, 13.82], [-1.43, -1.6, 14.22], [-5.71, -5.54, 15.07], [-4.03, -3.73, 15.69], [-5.71, -1.91, 16.32], [-7.13, -5.85, 17.16], [-2.85, -4.16, 17.56], [-1.68, -2.34, 18.19], [-2.85, -0.52, 18.81], [-4.28, -4.71, 19.21], [-5.71, -2.77, 20.06], [-4.03, -0.96, 20.68], [-2.85, -5.02, 21.31], [-7.11, -3.14, 22.12], [-2.9, -1.4, 22.57], [-4.5, -5.49, 23.18], [-5.74, -3.71, 23.86], [-4.46, -1.83, 24.16], [-8.24, -5.53, 24.59], [-6.5, -4.29, 25.83], [-2.69, -2.69, 25.51], [-1.49, -11.4, 7.22], [-2.49, -9.78, 8.24], [-1.62, -7.78, 8.02], [-2.88, -6.08, 8.77], [-4.39, -10.16, 9.29], [-0.14, -8.17, 10.03], [-9.72, -6.5, 10.7], [-2.85, -10.56, 11.28], [-1.43, -8.62, 12.17], [-2.85, -6.93, 12.57], [-4.53, -10.99, 13.2], [0.0, -9.17, 13.82], [-9.99, -7.48, 14.22], [-2.85, -11.42, 15.07], [-1.18, -9.6, 15.69], [-2.85, -7.79, 16.32], [-4.28, -11.73, 17.16], [-11.42, -10.03, 17.56], [-10.24, -8.22, 18.19], [0.0, -6.4, 18.81], [-1.43, -10.59, 19.21], [-2.85, -8.65, 20.06], [-1.18, -6.83, 20.68], [-0.09, -10.96, 21.38], [-4.29, -8.96, 22.13], [-11.41, -7.33, 22.55], [-1.82, -11.3, 23.24], [-3.0, -9.45, 23.93], [-1.45, -7.8, 24.22], [-5.46, -11.25, 24.83], [-3.89, -9.72, 25.92], [-0.13, -8.89, 26.0], [-10.05, -5.53, 7.22], [-11.05, -3.91, 8.24], [-10.18, -1.9, 8.02], [-0.02, -0.21, 8.77], [-1.54, -4.28, 9.29], [-8.7, -2.29, 10.03], [-6.87, -0.62, 10.7], [-11.41, -4.68, 11.28], [-9.99, -2.74, 12.17], [0.0, -1.05, 12.57], [-1.68, -5.11, 13.2], [-8.56, -3.3, 13.82], [-7.13, -1.6, 14.22], [0.0, -5.54, 15.07], [-9.74, -3.73, 15.69], [-0.0, -1.91, 16.32], [-1.43, -5.85, 17.16], [-8.56, -4.16, 17.56], [-7.39, -2.34, 18.19], [-8.56, -0.52, 18.81], [-9.99, -4.71, 19.21], [0.0, -2.77, 20.06], [-9.74, -0.96, 20.68], [-8.58, -5.05, 21.31], [-1.44, -3.06, 22.14], [-8.52, -1.43, 22.52], [-10.27, -5.48, 23.16], [-0.05, -3.67, 23.83], [-10.04, -1.92, 24.1], [-2.54, -5.54, 24.77], [-0.82, -4.09, 25.84], [-8.36, -2.8, 25.57], [-7.2, -11.4, 7.22], [-8.2, -9.78, 8.24], [-7.33, -7.78, 8.02], [-8.58, -6.08, 8.77], [-10.1, -10.16, 9.29], [-5.84, -8.17, 10.03], [-4.02, -6.5, 10.7], [-8.56, -10.56, 11.28], [-7.13, -8.62, 12.17], [-8.56, -6.93, 12.57], [-10.24, -10.99, 13.2], [-5.71, -9.17, 13.82], [-4.28, -7.48, 14.22], [-8.56, -11.42, 15.07], [-6.88, -9.6, 15.69], [-8.56, -7.79, 16.32], [-9.99, -11.73, 17.16], [-5.71, -10.03, 17.56], [-4.53, -8.22, 18.19], [-5.71, -6.4, 18.81], [-7.13, -10.59, 19.21], [-8.56, -8.65, 20.06], [-6.88, -6.83, 20.68], [-5.72, -10.91, 21.31], [-10.01, -9.03, 22.13], [-5.72, -7.3, 22.56], [-7.36, -11.37, 23.19], [-8.66, -9.61, 23.86], [-7.24, -7.84, 24.14], [-11.25, -11.48, 24.65], [-9.5, -10.22, 25.81], [-6.0, -8.56, 26.23], [-0.04, -11.53, 46.54], [-2.04, -2.71, 45.23], [-0.34, -10.06, 44.82], [-0.34, -1.24, 44.82], [-10.04, -2.71, 44.46], [-0.64, -11.53, 43.1], [-8.25, -11.54, 41.43], [-10.26, -2.71, 40.19], [-8.59, -4.19, 39.72], [-8.57, -1.25, 39.71], [-1.19, -11.55, 39.25], [-8.92, -11.54, 38.0], [-10.76, -2.72, 36.33], [-1.36, -11.52, 35.08], [-11.11, -1.25, 34.62], [-11.09, -10.07, 34.61], [-9.41, -11.55, 34.15], [-0.02, -2.72, 32.89], [-1.67, -0.17, 31.01], [-9.63, -11.04, 30.11], [-8.19, -0.98, 29.65], [-8.22, -3.95, 29.77], [-0.7, -3.5, 29.26], [-9.08, -2.5, 28.2], [-0.04, -5.65, 46.54], [-2.04, -8.59, 45.23], [-0.34, -4.18, 44.82], [-0.34, -7.12, 44.82], [-10.04, -8.59, 44.46], [-0.64, -5.65, 43.1], [-8.25, -5.66, 41.43], [-10.26, -8.58, 40.19], [-8.59, -10.07, 39.72], [-8.57, -7.13, 39.71], [-1.19, -5.67, 39.25], [-8.92, -5.66, 38.0], [-10.76, -8.6, 36.33], [-1.36, -5.65, 35.08], [-11.11, -7.13, 34.62], [-11.09, -4.19, 34.61], [-9.41, -5.67, 34.15], [-0.02, -8.6, 32.89], [-2.29, -6.28, 31.15], [-9.65, -5.66, 30.29], [-7.79, -6.86, 29.7], [-7.81, -9.83, 29.5], [-0.69, -8.88, 28.72], [-8.14, -8.23, 27.88], [-5.75, -2.71, 46.54], [-7.75, -5.65, 45.23], [-6.05, -1.24, 44.82], [-6.04, -4.18, 44.82], [-4.34, -5.65, 44.46], [-6.35, -2.71, 43.1], [-2.54, -2.72, 41.43], [-4.56, -5.65, 40.19], [-2.88, -7.13, 39.72], [-2.87, -4.19, 39.71], [-6.9, -2.73, 39.25], [-3.22, -2.72, 38.0], [-5.05, -5.66, 36.33], [-7.07, -2.71, 35.08], [-5.4, -4.19, 34.62], [-5.38, -1.25, 34.61], [-3.71, -2.73, 34.15], [-5.73, -5.66, 32.89], [-7.73, -2.4, 31.38], [-4.06, -2.97, 29.91], [-2.61, -4.69, 29.54], [-2.56, -7.63, 29.34], [-6.39, -5.16, 29.15], [-3.2, -6.09, 27.79], [-5.75, -8.59, 46.54], [-7.75, -11.53, 45.23], [-6.05, -7.12, 44.82], [-6.04, -10.06, 44.82], [-4.34, -11.53, 44.46], [-6.35, -8.59, 43.1], [-2.54, -8.6, 41.43], [-4.56, -11.52, 40.19], [-2.88, -1.25, 39.72], [-2.87, -10.07, 39.71], [-6.9, -8.61, 39.25], [-3.22, -8.6, 38.0], [-5.05, -11.54, 36.33], [-7.07, -8.58, 35.08], [-5.4, -10.07, 34.62], [-5.38, -7.13, 34.61], [-3.71, -8.61, 34.15], [-5.73, -11.54, 32.89], [-7.19, -8.45, 31.22], [-3.99, -9.34, 29.76], [-2.17, -10.59, 29.22], [-2.15, -1.78, 29.46], [-6.42, -11.52, 28.83], [-2.35, -0.45, 27.6]], "relaxed_positions_A": [[-4.35, -5.53, 7.22], [-5.34, -3.91, 8.24], [-4.48, -1.9, 8.02], [-5.73, -0.21, 8.77], [-7.25, -4.28, 9.29], [-2.99, -2.29, 10.03], [-1.16, -0.62, 10.7], [-5.7, -4.68, 11.28], [-4.28, -2.74, 12.17], [-5.71, -1.05, 12.57], [-7.39, -5.11, 13.2], [-2.85, -3.3, 13.82], [-1.43, -1.6, 14.22], [-5.71, -5.54, 15.07], [-4.03, -3.73, 15.69], [-5.71, -1.91, 16.32], [-7.13, -5.85, 17.16], [-2.85, -4.16, 17.56], [-1.68, -2.34, 18.19], [-2.85, -0.52, 18.81], [-4.28, -4.71, 19.21], [-5.71, -2.77, 20.06], [-4.03, -0.96, 20.68], [-2.85, -5.02, 21.3], [-7.11, -3.14, 22.13], [-2.9, -1.39, 22.57], [-4.5, -5.49, 23.17], [-5.73, -3.7, 23.85], [-4.44, -1.83, 24.17], [-8.27, -5.54, 24.62], [-6.49, -4.29, 25.83], [-2.7, -2.74, 25.52], [-1.49, -11.4, 7.22], [-2.49, -9.78, 8.24], [-1.62, -7.78, 8.02], [-2.88, -6.08, 8.77], [-4.39, -10.16, 9.29], [-0.14, -8.17, 10.03], [-9.72, -6.5, 10.7], [-2.85, -10.56, 11.28], [-1.43, -8.62, 12.17], [-2.85, -6.93, 12.57], [-4.53, -10.99, 13.2], [0.0, -9.17, 13.82], [-9.99, -7.48, 14.22], [-2.85, -11.42, 15.07], [-1.18, -9.6, 15.69], [-2.85, -7.79, 16.32], [-4.28, -11.73, 17.16], [-11.42, -10.03, 17.56], [-10.24, -8.22, 18.19], [0.0, -6.4, 18.81], [-1.43, -10.59, 19.21], [-2.85, -8.65, 20.06], [-1.18, -6.83, 20.68], [-0.1, -10.96, 21.38], [-4.29, -8.97, 22.15], [-11.42, -7.33, 22.55], [-1.82, -11.3, 23.26], [-2.99, -9.44, 23.93], [-1.44, -7.8, 24.23], [-5.49, -11.25, 24.84], [-3.89, -9.74, 25.94], [-0.11, -8.9, 25.98], [-10.05, -5.53, 7.22], [-11.05, -3.91, 8.24], [-10.18, -1.9, 8.02], [-0.02, -0.21, 8.77], [-1.54, -4.28, 9.29], [-8.7, -2.29, 10.03], [-6.87, -0.62, 10.7], [-11.41, -4.68, 11.28], [-9.99, -2.74, 12.17], [0.0, -1.05, 12.57], [-1.68, -5.11, 13.2], [-8.56, -3.3, 13.82], [-7.13, -1.6, 14.22], [0.0, -5.54, 15.07], [-9.74, -3.73, 15.69], [0.0, -1.91, 16.32], [-1.43, -5.85, 17.16], [-8.56, -4.16, 17.56], [-7.39, -2.34, 18.19], [-8.56, -0.52, 18.81], [-9.99, -4.71, 19.21], [0.0, -2.77, 20.06], [-9.74, -0.96, 20.68], [-8.59, -5.05, 21.32], [-1.44, -3.06, 22.15], [-8.52, -1.43, 22.51], [-10.27, -5.49, 23.17], [-0.04, -3.67, 23.83], [-10.03, -1.91, 24.11], [-2.57, -5.54, 24.75], [-0.81, -4.12, 25.84], [-8.36, -2.82, 25.58], [-7.2, -11.4, 7.22], [-8.2, -9.78, 8.24], [-7.33, -7.78, 8.02], [-8.58, -6.08, 8.77], [-10.1, -10.16, 9.29], [-5.84, -8.17, 10.03], [-4.02, -6.5, 10.7], [-8.56, -10.56, 11.28], [-7.13, -8.62, 12.17], [-8.56, -6.93, 12.57], [-10.24, -10.99, 13.2], [-5.71, -9.17, 13.82], [-4.28, -7.48, 14.22], [-8.56, -11.42, 15.07], [-6.88, -9.6, 15.69], [-8.56, -7.79, 16.32], [-9.99, -11.73, 17.16], [-5.71, -10.03, 17.56], [-4.53, -8.22, 18.19], [-5.71, -6.4, 18.81], [-7.13, -10.59, 19.21], [-8.56, -8.65, 20.06], [-6.88, -6.83, 20.68], [-5.72, -10.91, 21.31], [-10.01, -9.03, 22.14], [-5.72, -7.3, 22.56], [-7.37, -11.37, 23.19], [-8.65, -9.61, 23.87], [-7.24, -7.84, 24.15], [-11.27, -11.5, 24.67], [-9.49, -10.25, 25.82], [-6.0, -8.58, 26.2], [-0.02, -11.53, 46.52], [-2.02, -2.71, 45.21], [-0.32, -10.06, 44.8], [-0.31, -1.24, 44.8], [-10.02, -2.71, 44.44], [-0.62, -11.53, 43.08], [-8.22, -11.54, 41.41], [-10.24, -2.71, 40.17], [-8.57, -4.19, 39.7], [-8.55, -1.25, 39.69], [-1.17, -11.55, 39.23], [-8.9, -11.54, 37.98], [-10.74, -2.72, 36.31], [-1.34, -11.52, 35.06], [-11.08, -1.25, 34.59], [-11.07, -10.07, 34.59], [-9.39, -11.55, 34.13], [-0.0, -2.72, 32.87], [-1.69, -0.15, 31.01], [-9.65, -11.05, 30.09], [-8.19, -0.98, 29.64], [-8.22, -3.95, 29.77], [-0.7, -3.49, 29.27], [-9.07, -2.5, 28.2], [-0.02, -5.65, 46.52], [-2.02, -8.59, 45.21], [-0.32, -4.18, 44.8], [-0.31, -7.12, 44.8], [-10.02, -8.59, 44.44], [-0.62, -5.65, 43.08], [-8.22, -5.66, 41.41], [-10.24, -8.59, 40.17], [-8.57, -10.07, 39.7], [-8.55, -7.13, 39.69], [-1.17, -5.67, 39.23], [-8.9, -5.66, 37.98], [-10.74, -8.6, 36.31], [-1.34, -5.65, 35.06], [-11.08, -7.13, 34.59], [-11.07, -4.19, 34.59], [-9.39, -5.67, 34.13], [-0.0, -8.6, 32.87], [-2.28, -6.26, 31.15], [-9.65, -5.66, 30.28], [-7.8, -6.86, 29.69], [-7.83, -9.83, 29.47], [-0.7, -8.86, 28.72], [-8.15, -8.22, 27.86], [-5.72, -2.71, 46.52], [-7.72, -5.65, 45.21], [-6.02, -1.24, 44.8], [-6.02, -4.18, 44.8], [-4.31, -5.65, 44.44], [-6.32, -2.72, 43.08], [-2.52, -2.72, 41.41], [-4.53, -5.65, 40.17], [-2.86, -7.13, 39.7], [-2.84, -4.19, 39.69], [-6.88, -2.73, 39.23], [-3.19, -2.72, 37.98], [-5.03, -5.66, 36.31], [-7.05, -2.71, 35.06], [-5.38, -4.19, 34.59], [-5.36, -1.25, 34.59], [-3.68, -2.73, 34.13], [-5.71, -5.66, 32.87], [-7.72, -2.4, 31.38], [-4.06, -2.95, 29.91], [-2.61, -4.68, 29.53], [-2.56, -7.62, 29.34], [-6.39, -5.17, 29.17], [-3.21, -6.09, 27.79], [-5.72, -8.59, 46.52], [-7.72, -11.53, 45.21], [-6.02, -7.12, 44.8], [-6.02, -10.06, 44.8], [-4.31, -11.53, 44.44], [-6.32, -8.59, 43.08], [-2.52, -8.6, 41.41], [-4.53, -11.52, 40.17], [-2.86, -1.25, 39.7], [-2.84, -10.07, 39.69], [-6.88, -8.61, 39.23], [-3.19, -8.6, 37.98], [-5.03, -11.54, 36.31], [-7.05, -8.59, 35.06], [-5.38, -10.07, 34.59], [-5.36, -7.13, 34.59], [-3.68, -8.61, 34.13], [-5.71, -11.54, 32.87], [-7.23, -8.46, 31.22], [-4.0, -9.31, 29.77], [-2.18, -10.58, 29.21], [-2.15, -1.76, 29.45], [-6.42, -11.52, 28.82], [-2.35, -0.43, 27.59]], "largest_force_eV_per_A": 0.02}, "run_times": ["structure search with the learned potential PET-MAD and D3 (224 atoms): 561 s on 16 vCPUs (AMD EPYC).", "r²SCAN+rVV10 potentials and edges of a bulk crystal in our DFT code, 2 runs (6 to 8 atoms): 5 to 6 s each on 16 vCPUs (AMD EPYC).", "HSE06 band edges of a bulk crystal in our DFT code, 2 runs (6 to 8 atoms): 9 to 11 s each on 16 vCPUs (AMD EPYC).", "r²SCAN+rVV10 relaxation of a slab in our DFT code, 5 runs (96 to 224 atoms): 134 to 671 s each on 16 vCPUs (Intel Xeon).", "r²SCAN+rVV10 single point of a slab in our DFT code, 5 runs (96 to 224 atoms): 74 to 573 s each on 16 vCPUs (Intel Xeon)."]}